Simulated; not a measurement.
{"material": "C2/m NiPS₃(001) on P6₃/mmc WSe₂(0001)", "family": "junctions of semiconductors and insulators", "design": {"substrate": "WSe2", "film": "NiPS3", "fit": 1}, "method": "One abrupt interface between two stoichiometric slabs in vacuum, at 0 K, with the film strained to the substrate. Indices are on the axes of each space group's standard setting. Each crystal was relaxed beforehand in r²SCAN+rVV10 in VASP. The learned potential PET-MAD ranked its faces and endings, and with D3 chose the arrangement, and but for magnetic metals and some other magnets set the film's thinning and inner displacements and each slab's far face, which DFT holds as they are. r²SCAN+rVV10 in our DFT code (PAW, 480 eV, dipole correction) relaxed up to 6 Å on each side of the interface, and the same atoms of each slab alone, for up to three pairs of endings. The values are those of the pair with the highest work of separation less the cost of its two cuts, which is the potential's less what the bare slabs gain in DFT. Band edges are those of the unstrained bulk crystals in HSE06, plus any spin–orbit shift from r²SCAN in VASP, lined up by the atoms' potentials in each slab's middle, and followed to the interface along any field there.", "check_against_measurements": {"summary": "The valence offsets were compared with published measurements on 103 pairs, whatever face was measured, and the conduction offsets on 40, many of them derived from measured gaps. They were 0.91 and 0.93 eV off (root mean square). Half of the valence offsets were within 0.38 eV, but 19 missed by over 1 eV, and the worst by 3.9 eV. Sorted afterwards, those with a face that is said to be made neutral by a partly filled plane, or with a warning of a field, did no better than predicting no change, and those with a gap of over 6 eV were about 1.2 eV off. The work and the dipole are unchecked. About a fifth of the library was added after this comparison: most of its magnets, ordered alloys and semimetals, every crystal of over 24 atoms, and those with Pr, Nd or a noble gas.", "properties": {"valence offset": {"bar": "missed, with a mean error in a change of 0.92 eV, against a bar of 0.35 and 1.76 for predicting no change", "least_change_taken_as_resolved": "0.95 eV"}, "conduction offset": {"bar": "missed, with a mean error in a change of 0.70 eV, against a bar of 0.35 and 1.42 for predicting no change", "least_change_taken_as_resolved": "0.95 eV"}}}, "warnings": ["HSE06 can miss a magnet's gap by over 1 eV. It makes those of iron(III)'s and chromium(III)'s oxides too wide, and those of manganese(II)'s compounds too narrow.", "Nothing tests how far the two crystals would react in time, or whether this interface could be grown. Other faces, endings or oxygen contents can give very different values."], "caution": "Some of these results are doubtful; see the notes after them.", "substrate": {"formula": "WSe2", "space_group": "P6_3/mmc", "lattice_lengths_A": [3.299, 3.299, 13.083], "face": "(0001)", "cells_in_the_ending": 1, "outer_planes_before_relaxing": "Se, W at 1.7 Å", "on_the_relaxed_bare_face": "each element's outermost atom lies at a depth of 0.0 Å for Se and 1.7 Å for W", "hse06_gap_eV": 1.42, "r2scan_rvv10_gap_without_spin_orbit_coupling_eV": 1.12, "spin_orbit_coupling_included": true, "bare_ionisation_energy_eV": 5.12, "bare_electron_affinity_eV": 3.7}, "film": {"formula": "NiPS3", "space_group": "C2/m", "lattice_lengths_A": [5.801, 10.041, 6.612], "face": "(001)", "cells_in_the_ending": 1, "outer_planes_before_relaxing": "S₆, P₂ at 0.5 Å, Ni₄ at 1.5 Å, P₂ at 2.6 Å", "on_the_relaxed_bare_face": "each element's outermost atom lies at a depth of 0.0 Å for S, 0.5 Å for P and 1.5 Å for Ni", "space_group_note": "The group is that without the spins. The cell was relaxed in a magnetic order of lower symmetry.", "note": "The lattice lengths are the unstrained crystal's, and the bare levels the strained film's.", "hse06_gap_eV": 2.99, "r2scan_rvv10_gap_without_spin_orbit_coupling_eV": 1.57, "spin_orbit_coupling_included": false, "bare_ionisation_energy_eV": 6.74, "bare_electron_affinity_eV": 3.74}, "fit": "1 cell of NiPS₃(001) on 6 of WSe₂(0001), with [100] along [1-100], in 56.6 Å² and 152 atoms; the film is strained by −1.4% and −1.5% in the plane and +1.6% along its normal", "values": {"valence_offset_eV": -1.71, "conduction_offset_eV": -0.13, "work_of_separation_J_per_m2": 0.33, "shortest_distance_across_A": 3.69, "interface_dipole_eV": -0.09, "alignment": "between types I and II, as the two conduction edges are nearly level"}, "standard_errors": {}, "definitions": {"valence_offset_eV": "The film's valence edge less the substrate's.", "conduction_offset_eV": "The film's conduction edge less the substrate's.", "work_of_separation_J_per_m2": "The energy to part the interface into two relaxed slabs, with the film still strained.", "shortest_distance_across_A": "The shortest distance between an atom of the substrate and one of the film.", "interface_dipole_eV": "How far joining raises the film's levels against the substrate's, from where a common vacuum level puts them."}, "search": ["the learned potential PET-MAD, with D3's dispersion, relaxed 32 placings, and has a work of separation of 0.43 J/m² for this one", "WSe₂ ends, before relaxing and in one cell of its face, in Se, W at 1.7 Å", "NiPS₃ ends, before relaxing and in one cell of its face, in S₆, P₂ at 0.5 Å, Ni₄ at 1.5 Å, P₂ at 2.6 Å", "the potential has no spin, and was given Mg in place of Ni", "in the search, magnetic NiPS₃ kept its bulk's structure throughout"], "other_endings": [], "bonding": "shortest distance across 3.69 Å (S–Se, the film's atom first); contacts within 1.17 times their covalent radii and 0.7 Å of both atoms' shortest: none", "magnetism": ["bulk NiPS₃ is antiferromagnetic, with 1.4 µB on Ni, which came lowest from 10 collinear starts in VASP's r²SCAN before it was relaxed, though another nearly ties with it; longer and non-collinear orders weren't tried, and the real crystal's may differ", "in our DFT code's spheres, which differ from VASP's, its magnetic atoms nearest the interface have 1.4 µB on Ni, against 1.4 µB on Ni at the bare face; inside the slab they have 1.4 µB on Ni", "NiPS₃'s cells are counted as magnetic ones, and its slab's moments needn't cancel", "with spins started as in the bulk, the joined cell has 0.0 µB, and its parts 0.0"], "moments_of_the_structures_atoms_bohr_magnetons": [-0.0, 0.0, -0.0, -0.0, 0.0, 0.0, -0.0, -0.0, -0.0, 0.0, -0.0, 0.0, 0.0, 0.0, 0.0, -0.0, 0.0, 0.0, -0.0, 0.0, -0.0, 0.0, -0.0, 0.0, 0.0, 0.0, 0.0, -0.0, 0.0, -0.0, 0.0, -0.0, 0.0, -0.0, 0.0, -0.0, -0.0, 0.0, 0.0, -0.0, 0.0, -0.0, -0.0, -0.0, -0.0, -0.0, -0.0, -0.0, 0.0, 0.0, -0.0, -0.0, 0.0, -0.0, 0.0, 0.0, 0.0, 0.0, 0.0, 0.0, 0.0, 0.0, 0.0, -0.0, 0.0, -0.0, 0.0, 0.0, 0.0, -0.0, 0.0, -0.0, 0.0, -0.0, 0.07, -0.07, -0.07, 0.07, 0.0, 0.0, 1.38, -1.38, -1.38, 1.38, 0.0, 0.0, -0.07, 0.07, 0.07, -0.07, 0.0, -0.0, 0.0, -0.0, 0.07, -0.07, -0.07, 0.07, -0.0, 0.0, 1.38, -1.38, -1.38, 1.38, 0.0, -0.0, -0.07, 0.07, 0.07, -0.07, 0.0, -0.0, 0.0, -0.0, 0.07, -0.07, -0.07, 0.07, 0.0, 0.0, 1.38, -1.38, -1.38, 1.38, 0.0, 0.0, -0.07, 0.07, 0.07, -0.07, 0.0, -0.0, 0.0, -0.0, 0.07, -0.07, -0.07, 0.07, 0.0, 0.0, 1.37, -1.37, -1.37, 1.37, 0.0, -0.0, -0.07, 0.07, 0.07, -0.07, 0.0, -0.0], "structure": {"cell_A": [[0.0, 5.715, 0.0], [-9.898, 0.0, 0.0], [0.0, 0.0, 64.0]], "symbols": "Se W Se Se W Se Se W Se Se W Se Se W Se Se W Se Se W Se Se W Se Se W Se Se W Se Se W Se Se W Se Se W Se Se W Se Se W Se Se W Se Se W Se Se W Se Se W Se Se W Se Se W Se Se W Se Se W Se Se W Se S S S S S S P P Ni Ni Ni Ni P P S S S S S S S S S S S S P P Ni Ni Ni Ni P P S S S S S S S S S S S S P P Ni Ni Ni Ni P P S S S S S S S S S S S S P P Ni Ni Ni Ni P P S S S S S S", "substrate_atoms": 72, "positions_from_the_learned_potential_A": [[-4.94, 0.95, 7.66], [-6.59, 1.9, 9.33], [-4.95, 0.95, 10.99], [-6.6, 1.9, 14.3], [-4.95, 0.95, 15.97], [-6.6, 1.9, 17.64], [-4.95, 0.95, 20.85], [-6.6, 1.9, 22.51], [-4.95, 0.95, 24.18], [-8.27, 2.85, 27.39], [-6.62, 1.9, 29.05], [-8.27, 2.85, 30.71], [-6.59, 3.8, 7.66], [-8.24, 4.76, 9.33], [-6.59, 3.8, 10.99], [-8.25, 4.76, 14.3], [-6.6, 3.81, 15.97], [-8.25, 4.76, 17.64], [-6.6, 3.81, 20.85], [-8.25, 4.76, 22.51], [-6.6, 3.81, 24.18], [-0.02, 5.71, 27.39], [-8.27, 4.76, 29.05], [-0.03, 5.71, 30.71], [-1.64, 0.95, 7.66], [-3.3, 1.9, 9.33], [-1.65, 0.95, 10.99], [-3.3, 1.9, 14.3], [-1.65, 0.95, 15.97], [-3.3, 1.9, 17.64], [-1.65, 0.95, 20.85], [-3.3, 1.9, 22.51], [-1.65, 0.95, 24.18], [-4.97, 2.85, 27.39], [-3.32, 1.9, 29.05], [-4.98, 2.85, 30.72], [-3.29, 3.8, 7.66], [-4.95, 4.76, 9.33], [-3.3, 3.8, 10.99], [-4.95, 4.76, 14.3], [-3.3, 3.81, 15.97], [-4.95, 4.76, 17.64], [-3.3, 3.81, 20.85], [-4.95, 4.76, 22.51], [-3.3, 3.81, 24.18], [-6.62, 5.71, 27.39], [-4.97, 4.76, 29.05], [-6.62, 5.71, 30.72], [-8.24, 0.95, 7.66], [-9.89, 1.9, 9.33], [-8.24, 0.95, 10.99], [-9.9, 1.9, 14.3], [-8.25, 0.95, 15.97], [-9.9, 1.9, 17.64], [-8.25, 0.95, 20.85], [-9.9, 1.9, 22.51], [-8.25, 0.95, 24.18], [-1.67, 2.85, 27.39], [-0.02, 1.9, 29.05], [-1.68, 2.85, 30.72], [-9.89, 3.8, 7.66], [-1.65, 4.76, 9.33], [-9.89, 3.8, 10.99], [-1.65, 4.76, 14.3], [-0.0, 3.81, 15.97], [-1.65, 4.76, 17.64], [-0.0, 3.81, 20.85], [-1.65, 4.76, 22.51], [-0.0, 3.81, 24.18], [-3.32, 5.71, 27.39], [-1.67, 4.76, 29.05], [-3.32, 5.71, 30.72], [-8.35, 2.87, 56.34], [-3.4, 0.01, 56.34], [-6.65, 0.08, 56.33], [-0.14, 0.08, 56.33], [-1.71, 2.94, 56.33], [-5.09, 2.94, 56.33], [-8.35, 4.82, 55.88], [-3.4, 1.96, 55.88], [-5.04, 4.81, 54.78], [-1.75, 4.81, 54.78], [-0.1, 1.96, 54.78], [-6.7, 1.96, 54.78], [-8.35, 4.81, 53.68], [-3.4, 1.95, 53.68], [-0.14, 3.83, 53.24], [-6.65, 3.83, 53.24], [-5.09, 0.97, 53.24], [-1.71, 0.97, 53.24], [-8.35, 1.04, 53.23], [-3.4, 3.9, 53.23], [-8.35, 4.75, 49.9], [-3.4, 1.89, 49.9], [-6.65, 1.97, 49.9], [-0.14, 1.97, 49.9], [-1.71, 4.82, 49.9], [-5.09, 4.82, 49.9], [-8.35, 0.99, 49.45], [-3.4, 3.85, 49.45], [-5.04, 0.98, 48.35], [-1.75, 0.98, 48.35], [-0.1, 3.84, 48.35], [-6.7, 3.84, 48.35], [-8.35, 0.98, 47.25], [-3.4, 3.83, 47.25], [-0.14, 0.0, 46.8], [-6.65, 0.0, 46.8], [-5.09, 2.86, 46.8], [-1.71, 2.86, 46.8], [-8.35, 2.93, 46.8], [-3.4, 0.07, 46.8], [-8.35, 0.92, 43.47], [-3.4, 3.78, 43.47], [-6.65, 3.85, 43.47], [-0.14, 3.85, 43.47], [-1.71, 0.99, 43.47], [-5.09, 0.99, 43.47], [-8.35, 2.88, 43.02], [-3.4, 0.02, 43.02], [-5.04, 2.87, 41.92], [-1.75, 2.87, 41.92], [-0.1, 0.01, 41.92], [-6.7, 0.01, 41.92], [-8.35, 2.86, 40.82], [-3.4, 0.0, 40.82], [-0.14, 1.89, 40.37], [-6.65, 1.89, 40.37], [-5.09, 4.74, 40.37], [-1.71, 4.74, 40.37], [-8.35, 4.81, 40.36], [-3.4, 1.96, 40.36], [-8.35, 2.81, 37.04], [-3.4, 5.66, 37.04], [-6.65, 0.02, 37.03], [-0.14, 0.02, 37.03], [-1.71, 2.88, 37.03], [-5.09, 2.88, 37.03], [-8.35, 4.76, 36.59], [-3.4, 1.9, 36.59], [-5.04, 4.75, 35.49], [-1.75, 4.75, 35.49], [-0.1, 1.9, 35.49], [-6.7, 1.9, 35.49], [-8.35, 4.75, 34.39], [-3.4, 1.89, 34.39], [-0.14, 3.77, 33.94], [-6.65, 3.77, 33.94], [-5.09, 0.91, 33.94], [-1.71, 0.91, 33.94], [-8.35, 0.98, 33.93], [-3.4, 3.84, 33.93]], "relaxed_positions_A": [[-4.94, 0.95, 7.66], [-6.59, 1.9, 9.33], [-4.95, 0.95, 10.99], [-6.6, 1.9, 14.3], [-4.95, 0.95, 15.97], [-6.6, 1.9, 17.64], [-4.95, 0.95, 20.85], [-6.6, 1.9, 22.51], [-4.95, 0.95, 24.18], [-8.27, 2.85, 27.4], [-6.62, 1.9, 29.06], [-8.27, 2.85, 30.72], [-6.59, 3.8, 7.66], [-8.24, 4.76, 9.33], [-6.59, 3.8, 10.99], [-8.25, 4.76, 14.3], [-6.6, 3.81, 15.97], [-8.25, 4.76, 17.64], [-6.6, 3.81, 20.85], [-8.25, 4.76, 22.51], [-6.6, 3.81, 24.18], [-0.03, 5.71, 27.4], [-8.27, 4.76, 29.06], [-0.03, 5.71, 30.72], [-1.64, 0.95, 7.66], [-3.3, 1.9, 9.33], [-1.65, 0.95, 10.99], [-3.3, 1.9, 14.3], [-1.65, 0.95, 15.97], [-3.3, 1.9, 17.64], [-1.65, 0.95, 20.85], [-3.3, 1.9, 22.51], [-1.65, 0.95, 24.18], [-4.97, 2.85, 27.4], [-3.33, 1.9, 29.06], [-4.97, 2.85, 30.72], [-3.29, 3.8, 7.66], [-4.95, 4.76, 9.33], [-3.3, 3.8, 10.99], [-4.95, 4.76, 14.3], [-3.3, 3.81, 15.97], [-4.95, 4.76, 17.64], [-3.3, 3.81, 20.85], [-4.95, 4.76, 22.51], [-3.3, 3.81, 24.18], [-6.62, 5.71, 27.4], [-4.97, 4.76, 29.06], [-6.63, 5.71, 30.72], [-8.24, 0.95, 7.66], [-9.89, 1.9, 9.33], [-8.24, 0.95, 10.99], [-9.9, 1.9, 14.3], [-8.25, 0.95, 15.97], [-9.9, 1.9, 17.64], [-8.25, 0.95, 20.85], [-9.9, 1.9, 22.51], [-8.25, 0.95, 24.18], [-1.67, 2.85, 27.4], [-0.03, 1.9, 29.06], [-1.68, 2.85, 30.72], [-9.89, 3.8, 7.66], [-1.65, 4.76, 9.33], [-9.89, 3.8, 10.99], [-1.65, 4.76, 14.3], [0.0, 3.81, 15.97], [-1.65, 4.76, 17.64], [0.0, 3.81, 20.85], [-1.65, 4.76, 22.51], [0.0, 3.81, 24.18], [-3.32, 5.71, 27.4], [-1.68, 4.76, 29.06], [-3.33, 5.71, 30.72], [-8.35, 2.86, 56.32], [-3.4, 0.01, 56.32], [-6.65, 0.08, 56.31], [-0.14, 0.08, 56.31], [-1.7, 2.93, 56.31], [-5.09, 2.93, 56.31], [-8.35, 4.82, 55.86], [-3.4, 1.96, 55.86], [-5.04, 4.81, 54.76], [-1.75, 4.81, 54.76], [-0.1, 1.95, 54.76], [-6.7, 1.95, 54.76], [-8.35, 4.8, 53.66], [-3.4, 1.94, 53.66], [-0.14, 3.83, 53.21], [-6.65, 3.83, 53.21], [-5.09, 0.97, 53.21], [-1.7, 0.97, 53.21], [-8.35, 1.04, 53.21], [-3.4, 3.9, 53.21], [-8.35, 4.75, 49.88], [-3.4, 1.89, 49.88], [-6.65, 1.96, 49.88], [-0.14, 1.96, 49.88], [-1.7, 4.82, 49.88], [-5.09, 4.82, 49.88], [-8.35, 0.99, 49.43], [-3.4, 3.84, 49.43], [-5.04, 0.98, 48.33], [-1.75, 0.98, 48.33], [-0.1, 3.84, 48.33], [-6.7, 3.84, 48.33], [-8.35, 0.97, 47.23], [-3.4, 3.83, 47.23], [-0.14, -0.0, 46.78], [-6.65, -0.0, 46.78], [-5.09, 2.86, 46.78], [-1.7, 2.86, 46.78], [-8.35, 2.93, 46.78], [-3.4, 0.07, 46.78], [-8.35, 0.92, 43.45], [-3.4, 3.78, 43.45], [-6.65, 3.85, 43.45], [-0.14, 3.85, 43.45], [-1.7, 0.99, 43.45], [-5.09, 0.99, 43.45], [-8.35, 2.87, 43.0], [-3.4, 0.01, 43.0], [-5.04, 2.86, 41.9], [-1.75, 2.86, 41.9], [-0.1, 0.01, 41.9], [-6.7, 0.01, 41.9], [-8.35, 2.86, 40.8], [-3.4, -0.0, 40.8], [-0.14, 1.88, 40.35], [-6.65, 1.88, 40.35], [-5.09, 4.74, 40.35], [-1.7, 4.74, 40.35], [-8.35, 4.81, 40.34], [-3.4, 1.95, 40.34], [-8.34, 2.78, 37.05], [-3.4, 5.64, 37.05], [-6.63, 0.03, 37.04], [-0.16, 0.03, 37.04], [-1.69, 2.89, 37.04], [-5.11, 2.89, 37.04], [-8.34, 4.76, 36.59], [-3.4, 1.9, 36.59], [-5.04, 4.75, 35.5], [-1.75, 4.75, 35.5], [-0.09, 1.89, 35.5], [-6.7, 1.89, 35.5], [-8.34, 4.75, 34.42], [-3.4, 1.89, 34.42], [-0.15, 3.76, 33.97], [-6.63, 3.76, 33.97], [-5.1, 0.91, 33.97], [-1.69, 0.91, 33.97], [-8.34, 1.01, 33.96], [-3.39, 3.86, 33.96]], "largest_force_eV_per_A": 0.044}, "notes_on_the_results": {"warnings": ["The joined cell has rearranged, moving an atom of Se in WSe₂ by 1.9 Å, and another search could end elsewhere.", "Alone, the slab of WSe₂ has rearranged, moving an atom of Se by 1.9 Å, much as in the joined cell. Its bare levels are that slab's, and the work is measured against it."]}, "run_times": ["structure search with the learned potential PET-MAD and D3 (152 atoms): 206 s on 16 vCPUs (AMD EPYC).", "r²SCAN+rVV10 potentials and edges of a bulk crystal in our DFT code, 2 runs (6 to 20 atoms): 6 to 22 s each on 16 vCPUs (AMD EPYC).", "HSE06 band edges of a bulk crystal in our DFT code, 2 runs (6 to 20 atoms): 15 to 23 s each on 16 vCPUs (AMD EPYC).", "r²SCAN+rVV10 relaxation of a slab in our DFT code, 3 runs (72 to 152 atoms): 89 to 1,305 s each on 16 vCPUs (AMD EPYC, Intel Xeon).", "r²SCAN+rVV10 single point of a slab in our DFT code, 3 runs (72 to 152 atoms): 45 to 358 s each on 16 vCPUs (AMD EPYC)."]}